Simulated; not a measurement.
{"formula": "Li5Rh3O8", "space_group": "P-1", "property": "magnetic ground state among collinear orders", "method": {"name": "r²SCAN", "program": "dft", "known_error": "On insulators without a U in our tests, it told rightly whether a magnet has a net moment or is an antiferromagnet in 124 of 135, missed measured ordered moments by 0.4 μB on average, and gave an order to 9 of 22 that really have none. Its competing phases and elements may have used any of our builds. Put on one zero, their energies agreed within 0.13 meV per atom in nine of ten, but about one magnetic run in fifty ended in another state."}, "notes": ["The moments are spins alone, and a site's is that within a sphere whose radius is about 0.4 of its atom's shortest bond. That holds only a third to three quarters of a 4d or 5d ion's spin.", "A label such as Rh1 counts that element's sites, in the structure's order."], "caution": "Some of these results are doubtful; see the notes after them.", "values": {"magnetic_order": "ferromagnetic", "kind_of_order_is_decided_in_this_method": true, "net_moment_μB_per_formula_unit": 2.0, "magnetisation_T": 0.16, "site_moments_μB": {"Rh1": 0.35, "Rh2": 0.36, "O1": 0.11, "O2": 0.1, "O3": 0.1}, "list_of_orders": [{"order": "parallel spins", "energy_meV_per_magnetic_atom": 0}, {"order": "spins opposed in none of the Rh2–Rh2 pairs at 2.94 Å, none of the Rh1–Rh2 pairs at 2.98 Å, all of the Rh2–Rh2 pairs at 5.02 Å, all of the Rh1–Rh1 pairs at 5.05 Å and none at 5.12 Å", "energy_meV_per_magnetic_atom": 1.1}, {"order": "spins opposed in none of the Rh1–Rh1 pairs at 5.05 Å and all at 5.12 Å (0.4 μB on only 1/3 of the Rh)", "energy_meV_per_magnetic_atom": 16.7}, {"order": "spins opposed in all of the Rh2–Rh2 pairs at 2.94 Å, none of the Rh1–Rh2 pairs at 2.98 Å, all of the Rh2–Rh2 pairs at 5.02 Å, none of the Rh1–Rh1 pairs at 5.05 Å and none at 5.12 Å", "energy_meV_per_magnetic_atom": 36}]}, "structure": {"cell": {"a": 5.047, "b": 5.116, "c": 5.984, "alpha": 89.84, "beta": 72.53, "gamma": 80.18}, "sites": [["Li", "1a", 0, 0, 0], ["Li", "2i", 0.4957, 0.2388, 0.8826], ["Li", "2i", 0.4962, 0.76, 0.6326], ["Rh", "1b", 0, 0, 0.5], ["Rh", "2i", 0.0003, 0.5002, 0.2452], ["O", "2i", 0.2307, 0.1342, 0.6802], ["O", "2i", 0.2354, 0.607, 0.9399], ["O", "2i", 0.2341, 0.1325, 0.2016], ["O", "2i", 0.2324, 0.6248, 0.4415]], "relaxed_in": "r²SCAN", "starting_structure": "a guess, made by putting other elements into another crystal's structure, and relaxing or resizing it with learned potentials"}, "ground_state": {"method": "r²SCAN", "program": "dft", "energy_above_hull_meV_per_atom": 0}, "notes_on_the_results": {"notes": ["By their coarse meshes of k-points, the list's energies can be several meV off.", "This is the lowest state found from 19 collinear starts. The list's distances and energies, per Rh, are from rougher runs with fewer k-points, on the structure relaxed from parallel spins. With the full k-points, and relaxed only where that promised a gain, the best other state lies 1.1 meV per Rh higher. The list leaves out further states, from +17.1 up.", "Without a U, the gap in r²SCAN of a compound with moments on an open d shell can be several times too narrow.", "The ground state leaves out spin–orbit coupling, which is strong on Rh, and can change or remove the moments, and with them the order and any gap."]}}